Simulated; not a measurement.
{"formula": "Cs3NdAs2O6", "space_group": "P-3m1", "property": "band gap", "method": {"name": "HSE06, without phonons or spin–orbit coupling", "program": "our DFT code", "known_error": "In our tests on crystals other than halides to which it gave 4 to 6 eV, HSE06 missed 14 measured band gaps by 0.4 eV on average, nearly always too narrow, and 28 edges of absorption by as much, either way."}, "notes": ["Real 4f levels can lie within the gap, and absorb light below it.", "The remaining notes are on the crystal's structure and ground state.", "Nd is calculated as trivalent, with its 4f electrons held in the core, so their moment and levels are left out. Its PAW file is pslibrary's, regenerated with an added f projector that was set by agreement with VASP."], "structure": {"cell": {"a": 6.172, "c": 7.856}, "sites": [["Cs", "1a", 0, 0, 0], ["Cs", "2d", "1/3", "2/3", 0.3105], ["Nd", "1b", 0, 0, 0.5], ["As", "2d", "1/3", "2/3", 0.7695], ["O", "6i", 0.1844, 0.8156, 0.671]], "relaxed_in": "r²SCAN", "starting_structure": "a guess, made by putting other elements into another crystal's structure, and relaxing or resizing it with learned potentials"}, "values": {"band_gap_eV": 4.39, "gap_type": "direct", "valence_top_at": "Γ", "conduction_bottom_at": "Γ", "least_direct_gap_eV": 4.39}, "ground_state": {"method": "r²SCAN", "program": "our DFT code", "energy_above_hull_meV_per_atom": 0, "band_gap_eV": 3.64, "magnetic_order_without_4f_moments": "none"}, "run_times": {"this_property": ["Our DFT code, HSE06 single point with band energies (12 atoms, 18 k-points, bands at 3 k-points): 64 s on 16 vCPUs (Intel Xeon)."]}}